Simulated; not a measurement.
{"property": "binding of a point defect to a dislocation", "host": "Ag", "host_structure": "fcc", "dislocation": "1/2⟨110⟩ edge dislocation", "burgers_vector": "1/2⟨110⟩, 2.87 Å long", "line": "⟨112⟩", "glide_plane": "{111}", "defect": "Fe in place of Ag", "series": ["Substitutes for Ag, and its vacancy, at the 1/2⟨110⟩ edge dislocation in Ag, by defect", "Fe in place of Ag at the dislocations of Ag, by dislocation", "Substitutional Fe at the 1/2⟨110⟩ edge dislocation in fcc elements, by host"], "definition": "The defect's energy in the perfect crystal less that at its best place found at the core, each over the same cell without it, so that a positive value means attraction. The defect is defined by the atoms added and removed, and may take any shape.", "cell": "A periodic cell of 744 atoms, 9.9 Å long along the line, has two straight dislocations of opposite sign. Each lies 25 Å from the nearest other, and the cell was strained to cancel its mean normal stresses across the line, which leaves shear stresses of up to 0.5 GPa. Like dislocations repeat every 45 Å on a glide plane, which makes a split or spread core narrower than a lone one. One dislocation takes the defect.", "method": "Plane-wave PAW DFT in our DFT code, at 0 K, with no vibrations or spin–orbit coupling. Every run has a cutoff of 330 eV (the middle of its fade, and below the program's default for many elements), with our DFT code's larger frozen core for Ag, and Gaussian smearing of 0.25 eV. PBEsol relaxed the structures, at its own lattice. The values in r²SCAN and RPBE are single points on those, scaled to each one's own volume. Each supercell's energy follows our DFT code's search for lower electronic states, magnetic ones included. The reference is a perfect supercell of 288 atoms with the same length along the line. Forces are under 0.02 eV/Å, with the atoms over 11 Å across the line from the defect held, on a 1×1×2 k-mesh that is shifted by a quarter step. Half-shifted meshes of 1×2×6 and 3×3×6 in the two cells, run from the same moments with no new search, change PBEsol's binding by -0.04 eV, which is added to each method's value. They also decide between places within 0.08 eV.", "search": "At the core the learned potential PET-OMat made 39 relaxations, from unlike sites and from random leaps. DFT relaxed 5 structures: the lowest of those and some sites picked for their strain or bonding. The perfect crystal was searched likewise, with 1 in DFT.", "known_errors": "This kind of calculation narrowly missed its check against measurements. r²SCAN gave 9 of 13 bindings within a factor of 1.5 (median error 18%), while H in Al, N in Fe, O in Ta and Ag in Al were 36 to 70% too weak. Differences between like cases had 13 of 16 signs right, but a median error of 53%, where 50% was allowed. That covers only the hosts Al, Fe, Ni, Cu, Ag, Ta and W. In a test with embedded-atom potentials, this cell bound a vacancy 16% more strongly in Al and 26% more strongly in Cu than a cell over twice as wide. In 5 DFT repeats, a line at least half as long again changed the binding by 0.015 eV (3%) on average. In 11 random cases, a search twice as wide and from another seed changed none by over 0.03 eV (3%). On nine bindings in Al, Cu, Mo and W, eight of them in smaller cells, r²SCAN in VASP differed by 0.012 eV (2%) on average, and by at most 0.035 eV (9%). On 27 in Al, Nb and Ta it differed by 0.029 eV (4%) on average, and most for Fe, whose moments differed too: by 0.12 eV (14%) in Ta, and by 0.23 eV in Nb, where our DFT code found no binding. In 58 tests of r²SCAN, PBEsol and RPBE on small cells, these settings gave forces within 0.5% of those at 600 eV with the default cores.", "binding_energy_eV": {"PBEsol": 0.07, "r²SCAN": 0.05, "RPBE": 0.05}, "agreement": "All find attraction. They span 0.02 eV, or 35% of their mean size.", "by_place": {"about": "PBEsol's binding at each unlike place that it relaxed, on the relaxations' mesh, plus the finer meshes' change of the best place's binding. So the other rows can be 0.1 eV off.", "columns": ["x from the core's middle (Å)", "y", "the clean site's volume (% over the crystal's)", "nearest atoms", "binding (eV)"], "rows": [[-5.4, -0.9, -2.0, "11 Ag at 2.66–2.89 Å", 0.07], [6.9, -0.9, -1.8, "11 Ag at 2.66–2.89 Å", 0.07], [-5.5, -3.2, -2.1, "12 Ag at 2.73–2.86 Å", 0.05], [18.1, -0.4, 0.0, "12 Ag at 2.81–2.84 Å", -0.02, "between the dislocations"], [-6.2, 1.6, 5.7, "12 Ag at 2.73–3.24 Å", -0.15]]}, "structures_in_PBEsol": {"about": "Of the main states. Atoms are given in Å from the guest, with z along the line, and at the core y normal to {111}. The crystal's nearest neighbours are 2.87 Å apart. A Löwdin charge depends on its basis, and suits only a comparison of the two places.", "clean_core": {"atoms_unlike_the_crystal's_by_common_neighbour_analysis_in_4.96_ang_of_line": {"hcp": 12, "other": 9}}, "at_the_core": {"ang_from_the_core's_middle": 5.5, "side": "the extra half-plane's (compressed)", "clean_site's_Voronoi_volume_percent_over_the_crystal's": -2.0, "nearest_atoms": "11 Ag at 2.66–2.89 Å", "ang_off_its_site": 0.04, "host_atoms_that_moved_over_0.3_bonds": 0, "Lowdin_charge_e": 0.28, "moment_added_to_the_cell_muB": 2.9, "guest's_Hirshfeld_moment_muB": 2.94, "atoms": ["Fe 0.00 0.00 0.00", "Ag 2.66 0.05 -0.15", "Ag -2.67 0.15 0.14", "Ag 1.32 0.04 2.35", "Ag -1.34 0.08 -2.36", "Ag -0.66 2.37 1.18", "Ag 0.84 2.35 -1.21", "Ag 1.28 -2.32 -0.85", "Ag -1.47 -2.26 -0.76", "Ag -0.10 -2.31 1.65", "Ag 1.34 0.00 -2.56", "Ag -1.37 0.06 2.55", "Ag -2.21 2.51 -1.33", "Ag 2.41 2.41 1.29", "Ag 2.68 -2.35 1.59", "Ag -2.88 -2.23 1.75", "Ag -0.10 -2.34 -3.30"]}, "in_the_perfect_crystal": {"nearest_atoms": "12 Ag at 2.82–2.83 Å", "ang_off_its_site": 0.0, "host_atoms_that_moved_over_0.3_bonds": 0, "Lowdin_charge_e": 0.31, "moment_added_to_the_cell_muB": 3.0, "guest's_Hirshfeld_moment_muB": 3.0, "atoms": ["Fe 0.00 0.00 0.00", "Ag 0.00 -2.31 1.63", "Ag 0.00 2.31 -1.63", "Ag -2.82 0.00 0.00", "Ag 2.82 0.00 0.00", "Ag -1.41 2.31 0.82", "Ag 1.41 -2.31 -0.82", "Ag -1.41 0.00 2.45", "Ag 1.41 0.00 -2.45", "Ag -1.41 -2.31 -0.82", "Ag 1.41 2.31 0.82", "Ag -1.41 0.00 -2.45", "Ag 1.41 0.00 2.45", "Ag -2.87 -2.34 1.65", "Ag 2.87 -2.34 1.65", "Ag -2.87 2.34 -1.65", "Ag 2.87 2.34 -1.65", "Ag 0.00 2.34 3.32", "Ag 0.00 -2.34 -3.32"]}}, "run_times": ["PBEsol relaxation of the host alone in the dipole's cell, with a search for lower electronic states, in our DFT code (744 atoms): 207 s on one H200.", "a search of a defect's sites and shapes, with the learned potential PET-OMat, 2 runs (288 to 744 atoms): 62 to 74 s each on 16 vCPUs (AMD EPYC, Intel Xeon).", "PBEsol relaxation of the defect in the dipole's cell, with a search for lower electronic states, in our DFT code, 5 runs (744 atoms): 218 to 227 s each on one H100.", "PBEsol single point of the host alone in the dipole's cell, on a finer mesh, in our DFT code (744 atoms): 48 s on one H100.", "PBEsol single point of the defect in the dipole's cell, on a finer mesh, in our DFT code, 3 runs (744 atoms): 311 to 314 s each on one H100.", "r²SCAN single point of the defect in the dipole's cell, with a search for lower electronic states, in our DFT code (744 atoms): 424 s on one H100.", "r²SCAN single point of the host alone in the dipole's cell, with a search for lower electronic states, in our DFT code (744 atoms): 300 s on one H100.", "RPBE single point of the defect in the dipole's cell, with a search for lower electronic states, in our DFT code (744 atoms): 331 s on one H100.", "RPBE single point of the host alone in the dipole's cell, with a search for lower electronic states, in our DFT code (744 atoms): 197 s on one H200.", "PBEsol relaxation of the host alone in the perfect supercell, with a search for lower electronic states, in our DFT code (288 atoms): 394 s on 32 vCPUs (AMD EPYC).", "PBEsol relaxation of the defect in the perfect supercell, with a search for lower electronic states, in our DFT code (288 atoms): 34 s on one H100.", "PBEsol single point of the host alone in the perfect supercell, on a finer mesh, in our DFT code (288 atoms): 27 s on one H200.", "PBEsol single point of the defect in the perfect supercell, on a finer mesh, in our DFT code (288 atoms): 67 s on one H100.", "r²SCAN single point of the defect in the perfect supercell, with a search for lower electronic states, in our DFT code (288 atoms): 119 s on one H100.", "r²SCAN single point of the host alone in the perfect supercell, with a search for lower electronic states, in our DFT code (288 atoms): 821 s on 32 vCPUs (AMD EPYC).", "RPBE single point of the defect in the perfect supercell, with a search for lower electronic states, in our DFT code (288 atoms): 71 s on one H100.", "RPBE single point of the host alone in the perfect supercell, with a search for lower electronic states, in our DFT code (288 atoms): 510 s on 32 vCPUs (AMD EPYC)."]}